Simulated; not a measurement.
{"formula": "BaIn2Te4", "space_group": "P4/nbm", "property": "Bader charges", "method": {"name": "r²SCAN+rVV10, with Bader's analysis of the density", "program": "our DFT code", "known_error": "In our tests on over 100 crystals, our DFT code's and VASP's mean charges of an element differed by 0.01 e in the median, and by about 0.3 e at most, in perchlorates, where our DFT code's match a calculation with all the electrons."}, "notes": ["Sites are numbered by element in the order of the structure's list, and are given only where an element's atoms differ by 0.05 e or more.", "A Bader charge is not an oxidation state: in a salt it's usually smaller, and in an alloy it also counts how the atoms share the space.", "Our own script averages the atoms' charges, and gives any maximum of the density on a bond between two like atoms of a non-metal or metalloid to those atoms.", "The values leave out spin–orbit coupling.", "The remaining notes are on the crystal's structure and ground state.", "The gap in r²SCAN+rVV10 is typically 20 to 30% too narrow, by our tests.", "With spin–orbit coupling a gap in r²SCAN+rVV10 is usually too narrow, so it needn't be nearer the real one than the gap without."], "structure": {"origin_choice": 2, "cell": {"a": 8.568, "c": 7.141}, "sites": [["Ba", "2a", 0.25, 0.25, 0], ["In", "2c", 0.75, 0.25, 0], ["In", "2d", 0.75, 0.25, 0.5], ["Te", "8m", 0.0703, 0.9297, 0.25]], "relaxed_in": "r²SCAN+rVV10", "starting_structure": "a guess, made by putting other elements into another crystal's structure, and relaxing or resizing it with learned potentials"}, "values": {"mean_charges_e": {"Ba": 1.45, "In": 0.82, "Te": -0.77}, "charges_of_unlike_sites_e": {"In1": 0.77, "In2": 0.87}, "mean_basin_volumes_Å3": {"Ba": 29.3, "In": 22.2, "Te": 45.7}}, "ground_state": {"method": "r²SCAN+rVV10", "program": "our DFT code", "energy_above_hull_meV_per_atom": 0, "magnetic_order": "none"}, "notes_on_the_results": {"notes": ["The basins leave out 2% of the cell, where the density is under 0.001 electrons per bohr³."]}, "run_times": {"this_property": ["Our DFT code, r²SCAN+rVV10 single point with Bader charges (14 atoms, 72 k-points): 38 s on 4 vCPUs (AMD EPYC)."]}}